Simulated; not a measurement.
{"film": "amorphous In–Ga oxide (In:Ga = 1:1)", "defect": "one H in an oxygen vacancy", "series": "Single H atoms in oxygen vacancies in amorphous In–Ga oxide (In:Ga = 1:1), from site to site", "method": "Plane-wave PAW DFT in our DFT code, at the one k-point (¼, ¼, ¼) and at the film's own fixed lattice. r²SCAN found the structures, with the middle of a smooth cutoff at 330 eV in the searches and then at 540 eV. HSE06, DD-PBE0 and HISS are single points at those structures, at 510 eV. DD-PBE0 has 1/ε∞ = 0.275 of exact exchange, by the film's calculated ε∞, and HISS is a double range-separated hybrid. An even number of electrons was relaxed without spin, and then tested for a lower magnetic state in r²SCAN, but in the hybrids only at saddles with a narrow gap. \"HSE06, relaxed\" is no single point, but has each structure converged again in HSE06. At each charge DFT relaxed starting structures about the site, and for a full shell that stayed there a learned potential proposed more. The lowest form at the site was taken, which needn't be the lowest in the cell. Where hops were searched, it then settled, step by step, into any lower minimum that it reaches with its electrons kept, either over less than 0.2 eV or, if that minimum is no hop away, by a way no higher than its lowest hop. Values are for the settled form unless they say otherwise. Only forms with the H on metal were searched, and a hydroxyl beside trapped electrons may lie lower. Further electrons count as the defect's if a metal within 4.2 Å of the H has a good share of them, so their trap may be a new bond beside it. Some starts at −1 moved metals or an O by 1 to 3 Å to make room for one, and how fast such a form arises is unknown. The learned potential followed up only the first round of those starts, and only where that gave a new or lower form. A hop moves an O or H by over 1.5 Å to another site, or changes what an H is bonded to. It keeps any trapped electrons at every minimum and saddle on its way, and in r²SCAN has a barrier back of at least 0.15 eV. Its barrier is r²SCAN's highest saddle over the start, with no zero-point energy or correction for images. Where it has several, those within 0.1 eV of that one were tested too, and some lower ones, as where its prefactor is large. Its rate adds the waiting time over any of them that lengthens the wait by a quarter or more in some method. An untested one may still be the slowest. A rate is along that one way, and counts no time in any minimum but the start. A hop's end may fall further. A single hop may be undone, so these aren't the activation energies of diffusion. Climbing-image nudged elastic bands (NEBs) ran towards the likeliest neighbouring minima. A saddle was sought at each hump, and any that converged was relaxed down both sides, until saddles, or NEBs with no hump, joined the two ends, or a few rounds had run. The lowest hops found are given, with each sort of end in turn. Rates are from harmonic transition-state theory with quantum modes and no thermal expansion, times Skodje and Truhlar's tunnelling factor for a parabolic barrier. A prefactor is one saddle's rate divided by exp(−barrier/kT), so it includes the zero-point energy, which the barrier leaves out. Every method's rate has r²SCAN's prefactor, in which any other mode within 15 cm⁻¹ of zero counts as 15. The modes are the whole cell's, at the lower cutoff. Structures and charges are r²SCAN's. In, Ga and Zn count as bonded to O within 2.65, 2.35 and 2.5 Å, and to H within 2.45, 2.2 and 2.25. A bond to O is broken or made if it passes that by 0.15 Å on both sides. Coordinates are in Å from the O, the vacant site, the H or the middle of two H.", "film's_making": "The film is modelled by 8 cubic, periodic and stoichiometric cells of 180 atoms, with no surface and no hydrogen of their own. A learned potential cooled each from a melt, at 10 K/ps from 1,900 to 700 K, at no pressure. r²SCAN relaxed the cells to zero pressure, though a cube keeps a shear stress of about 1 GPa, and aged them: it put a vacancy (neutral, and +2) or a proton at each O, or a hydride beside each metal atom, relaxed, undid that and relaxed again, and kept any form that was over 0.04 eV lower with no O–O or metal–metal bond. A wider search can still find lower ones. A sputtered or ALD film isn't made so, and its structure may differ.", "known_errors": "At 34 sites r²SCAN's search was repeated with twice the effort and another seed. Of their 50 lowest barriers, 37 stayed within 0.05 eV. The rest moved by a median of 24%, and three several-fold, mostly as the defect began in another form. At the full cutoff and with opposite finite differences, 12 hops' r²SCAN prefactors moved by 0.08 of a decade (root mean square; 20%), but the harmonic approximation itself wasn't tested. Converged again in cells eight times as large, in r²SCAN at the lower cutoff, 61 barriers moved by 0.10 eV (root mean square; 12% of their mean), and most where the defect rearranges the film widely. Nine more had saddles whose filled level lay over r²SCAN's conduction edge or within 0.3 eV of it, and at least four of those ionised. Even with their electrons kept at the defect, the nine fell by 25% on average (17% in HSE06 at those structures), and two by over 75%. At the same structures, 31 r²SCAN barriers differed in VASP by 0.05 eV (root mean square; 6%). Against the RPA at the same structures, 36 barriers of defects with H were on average 12% lower in r²SCAN, and 7 to 8% in HSE06 and DD-PBE0, while HISS's scattered by 12%. For 24 of bare vacancies, the root mean square difference was 5% in HSE06 and DD-PBE0, 10% in r²SCAN and 14% in HISS.", "lab_check": "We found no measured barrier or rate that is known to be this defect's, so these values are unchecked. Models of films' anneals and transistors' drift that were built on like calculations have missed their tests against measurements.", "cell": {"atoms": "In36 Ga36 O108", "side_Å": 13.16, "film's_density_g/cm³": 6.02}, "site": "cell 8, site 169 (In2Ga2), an O that was chosen at random, apart from its cell's others", "charges": [{"charge": "+1", "start": {"vacant_O_site_in_the_perfect_film": {"its_metals_(and_how_many_O_each_has)": "Ga at 1.82 Å (4 O), Ga at 2.01 Å (5 O), In at 2.16 Å (6 O), In at 2.20 Å (7 O)", "Bader_charge_e": -1.3, "electron's_potential_energy_over_the_mean_at_O_eV": -0.1}, "hydrogen_is": "H on metal", "hydrogen": [{"nearest_O_Å": 2.371, "its_metals": "Ga at 1.56 Å (3 O), In at 2.05 Å (5 O)", "Bader_charge_e": -0.44}]}, "search": "36 relaxations at neighbouring places, 21 NEBs and 30 saddles", "ionising": "It can give electrons to the conduction band, as it becomes a hydroxyl. In r²SCAN the lowest such way found has its top 1.36 eV over the start. That is only an upper bound, and has no rate, since the band lies well over its true edge at this k-point.", "hops": [{"hop": "from H on metal to a hydroxyl", "saddles_on_the_way": 1, "H_moves_Å": [1.41], "film's_change": {"furthest_move": "In by 0.28 Å"}, "saddle": {"its_unstable_mode_moves_most": "H", "hydrogen": [{"nearest_O_Å": 1.357, "next_O_Å": 2.48, "between_those_O_Å": 2.93, "nearest_O's_metals": "Ga at 1.91 Å (5 O), In at 2.09 Å (5 O), In at 2.23 Å (6 O)", "its_metals": "Ga at 1.78 Å (3 O), In at 2.30 Å (5 O)", "Bader_charge_e": -0.02}], "atoms_within_3.5_Å_of_the_moving_H_xyz": "H 0.00 0.00 0.00; O -1.14 0.62 -0.39; Ga 0.67 -0.97 1.33; In 1.51 -0.46 -1.67; O -0.52 0.02 2.42; O 1.00 1.66 -1.72; In -2.32 0.40 1.32; Ga -0.77 2.20 -1.39; In 1.84 2.06 0.37; In -1.93 -0.84 -1.89; O -0.12 -1.66 -2.61; O -0.10 -2.66 1.58; O 3.08 0.44 -0.38; O -2.75 -1.50 0.28; O 1.86 -2.44 -1.04; O 0.01 3.29 0.09; O 2.27 -0.78 2.32; O -1.64 1.11 -2.84", "imaginary_wavenumber_cm⁻¹": 1241}, "end": {"hydrogen_is": "a hydroxyl", "hydrogen": [{"nearest_O_Å": 0.991, "next_O_Å": 2.42, "between_those_O_Å": 2.86, "nearest_O's_metals": "Ga at 1.95 Å (5 O), In at 2.13 Å (5 O), In at 2.38 Å (6 O)", "Bader_charge_e": 0.49}], "trapped_electrons": {"of_the_highest_filled_level": "Ga with 3 O has 21% (and gains 0.80 e), In with 5 O has 7% (and gains 0.24 e)", "closest_of_those_metals": "Ga–In at 2.96 Å, against 3.71 in the perfect film"}}, "end_over_the_start_eV": {"r²SCAN": 0.26, "HSE06": 0.21, "DD-PBE0": 0.24, "HISS": 0.41, "HSE06, relaxed": 0.21}, "barrier_eV": {"r²SCAN": 0.69, "HSE06": 0.74, "DD-PBE0": 0.78, "HISS": 0.97, "HSE06, relaxed": 0.74}, "barrier's_range_across_methods": {"eV": 0.28, "percent_of_their_mean": 35}, "zero-point_change_eV": -0.09, "rates": {"100 °C": {"prefactor_THz": 280.0, "log10_of_the_rate_per_second": {"r²SCAN": 5.1, "HSE06": 4.4, "DD-PBE0": 3.9, "HISS": 1.3, "HSE06, relaxed": 4.4}, "range_in_decades": 3.7, "H's_rate_over_D's": 4.0}, "250 °C": {"prefactor_THz": 82.0, "log10_of_the_rate_per_second": {"r²SCAN": 7.2, "HSE06": 6.8, "DD-PBE0": 6.4, "HISS": 4.6, "HSE06, relaxed": 6.8}, "range_in_decades": 2.7, "H's_rate_over_D's": 2.3}, "400 °C": {"prefactor_THz": 51.0, "log10_of_the_rate_per_second": {"r²SCAN": 8.5, "HSE06": 8.1, "DD-PBE0": 7.9, "HISS": 6.4, "HSE06, relaxed": 8.2}, "range_in_decades": 2.1, "H's_rate_over_D's": 1.9}}}, {"hop": "from H on metal to a hydroxyl", "saddles_on_the_way": 1, "H_moves_Å": [2.47], "film's_change": {"furthest_move": "In by 0.33 Å"}, "saddle": {"its_unstable_mode_moves_most": "H", "hydrogen": [{"nearest_O_Å": 1.322, "next_O_Å": 2.61, "between_those_O_Å": 3.55, "nearest_O's_metals": "Ga at 2.02 Å (5 O), In at 2.15 Å (5 O), In at 2.19 Å (5 O)", "its_metals": "Ga at 1.73 Å (3 O), In at 2.26 Å (5 O)", "Bader_charge_e": 0.06}], "atoms_within_3.5_Å_of_the_moving_H_xyz": "H 0.00 0.00 0.00; O 0.53 -0.65 -1.02; Ga -0.69 0.62 1.46; In 0.13 1.35 -1.81; O -1.50 -1.04 1.86; O 1.61 2.14 -0.36; Ga -0.74 -1.74 -2.16; O 0.87 0.98 2.57; Ga 2.15 1.47 1.37; O -1.43 0.05 -2.59; In 2.61 -1.16 -1.15; Ga -0.34 -2.41 2.17; O -2.36 2.27 -0.41; O 3.27 0.26 0.50; O -1.79 1.78 2.38", "imaginary_wavenumber_cm⁻¹": 1144}, "end": {"hydrogen_is": "a hydroxyl", "hydrogen": [{"nearest_O_Å": 0.968, "next_O_Å": 2.31, "between_those_O_Å": 3.19, "nearest_O's_metals": "In at 2.17 Å (5 O), Ga at 2.22 Å (5 O), In at 2.28 Å (5 O)", "Bader_charge_e": 0.57}], "trapped_electrons": {"of_the_highest_filled_level": "Ga with 3 O has 23% (and gains 0.75 e), In with 5 O has 10% (and gains 0.29 e)", "closest_of_those_metals": "Ga–In at 2.85 Å, against 3.71 in the perfect film"}}, "end_over_the_start_eV": {"r²SCAN": 0.2, "HSE06": 0.14, "DD-PBE0": 0.17, "HISS": 0.34, "HSE06, relaxed": 0.14}, "barrier_eV": {"r²SCAN": 0.86, "HSE06": 0.95, "DD-PBE0": 1.0, "HISS": 1.19, "HSE06, relaxed": 0.96}, "barrier's_range_across_methods": {"eV": 0.33, "percent_of_their_mean": 34}, "zero-point_change_eV": -0.1, "rates": {"100 °C": {"prefactor_THz": 1300.0, "log10_of_the_rate_per_second": {"r²SCAN": 3.5, "HSE06": 2.2, "DD-PBE0": 1.6, "HISS": -1.0, "HSE06, relaxed": 2.1}, "range_in_decades": 4.5, "H's_rate_over_D's": 3.7}, "250 °C": {"prefactor_THz": 430.0, "log10_of_the_rate_per_second": {"r²SCAN": 6.4, "HSE06": 5.4, "DD-PBE0": 5.0, "HISS": 3.1, "HSE06, relaxed": 5.4}, "range_in_decades": 3.2, "H's_rate_over_D's": 2.3}, "400 °C": {"prefactor_THz": 270.0, "log10_of_the_rate_per_second": {"r²SCAN": 8.0, "HSE06": 7.3, "DD-PBE0": 7.0, "HISS": 5.5, "HSE06, relaxed": 7.2}, "range_in_decades": 2.5, "H's_rate_over_D's": 1.9}}}, {"hop": "H moves among the metals", "saddles_on_the_way": 1, "H_moves_Å": [3.34], "film's_change": {"furthest_move": "Ga by 1.04 Å", "move_over_0.5_Å": "1 Ga and 1 O", "bonds_broken": "1 In–O and 1 Ga–O", "bonds_made": "1 Ga–O"}, "saddle": {"its_unstable_mode_moves_most": "H", "hydrogen": [{"nearest_O_Å": 2.376, "its_metals": "In at 1.80 Å (6 O), In at 2.43 Å (5 O)", "Bader_charge_e": -0.36}], "atoms_within_3.5_Å_of_the_moving_H_xyz": "H 0.00 0.00 0.00; In -1.27 0.69 -1.07; O 0.54 -0.16 -2.31; In 1.86 1.08 -1.13; O -0.66 2.35 0.39; O 2.35 -0.86 -0.45; O 0.42 -1.30 2.24; O -2.41 0.06 1.18; Ga 1.15 -1.87 -1.65; O -0.35 -2.79 -0.71; In -1.76 1.92 2.01; Ga 1.04 0.11 3.17; In -1.78 -1.55 2.38", "imaginary_wavenumber_cm⁻¹": 194}, "end": {"hydrogen_is": "H on metal", "hydrogen": [{"nearest_O_Å": 2.381, "its_metals": "In at 1.79 Å (5 O)", "Bader_charge_e": -0.41}]}, "end_over_the_start_eV": {"r²SCAN": 1.46, "HSE06": 1.39, "DD-PBE0": 1.38, "HISS": 1.34}, "barrier_eV": {"r²SCAN": 1.67, "HSE06": 1.55, "DD-PBE0": 1.53, "HISS": 1.48}, "barrier's_range_across_methods": {"eV": 0.19, "percent_of_their_mean": 12}, "zero-point_change_eV": 0.01, "rates": {"100 °C": {"prefactor_THz": 15.0, "log10_of_the_rate_per_second": {"r²SCAN": -9.3, "HSE06": -7.8, "DD-PBE0": -7.5, "HISS": -6.8}, "range_in_decades": 2.5, "H's_rate_over_D's": 1.5}, "250 °C": {"prefactor_THz": 16.0, "log10_of_the_rate_per_second": {"r²SCAN": -2.9, "HSE06": -1.7, "DD-PBE0": -1.6, "HISS": -1.0}, "range_in_decades": 1.8, "H's_rate_over_D's": 1.4}, "400 °C": {"prefactor_THz": 17.0, "log10_of_the_rate_per_second": {"r²SCAN": 0.7, "HSE06": 1.6, "DD-PBE0": 1.7, "HISS": 2.1}, "range_in_decades": 1.4, "H's_rate_over_D's": 1.3}}, "notes": ["At the saddle, a run in relaxed HSE06 failed.", "At the end, relaxing in HSE06 led to another structure, with a move of 0.9 Å, so that has no value."]}]}], "note_on_the_runs": "A run of rough relaxations has up to four, with the time of all and the steps of the longest.", "run_times": ["rough r²SCAN relaxations of a search, in our DFT code, 9 runs (180 atoms): 335 to 565 s each on 8 vCPUs (AMD EPYC).", "rough r²SCAN bands, with their saddles and descents, in our DFT code, 21 runs (180 atoms): 337 to 3,311 s each on 8 vCPUs (AMD EPYC).", "r²SCAN saddle search and single point, in our DFT code, 4 runs (180 atoms): 311 to 411 s each on 8 vCPUs (AMD EPYC).", "single points in HSE06, DD-PBE0, HISS, with the search for lower states, in our DFT code, 6 runs (180 atoms): 39 to 99 s each on one H200.", "HSE06 saddle search and single point, in our DFT code, 2 runs (180 atoms): 33 to 35 s each on one H200.", "r²SCAN relaxation and single point, in our DFT code, 3 runs (180 atoms): 251 to 354 s each on 8 vCPUs (AMD EPYC).", "HSE06 relaxation and single point, in our DFT code, 3 runs (180 atoms): 22 to 25 s each on one H200.", "the whole cell's rough r²SCAN force constants, by finite differences, in our DFT code, 4 runs (180 atoms): 192 to 209 s each on one H200."]}